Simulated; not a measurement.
{"property": "segregation of a dopant, solute or vacancy to a planar fault", "host": "SiC", "host_structure": "4H", "fault": "triple Shockley stacking fault (5,3) on (0 0 0 1)", "guest": "B on a site of Si, at a charge of −1", "series": ["Guests on sites of Si at the triple Shockley stacking fault (5,3) on (0 0 0 1) in 4H-SiC"], "definition": "A segregation energy is that of the cell with the guest at a site, less that with it at the reference, 14.2 Å from the fault's middle. A negative one means that the fault binds the guest. The fault's numbers are Zhdanov's, counted towards the Si face. The cell has a uniform background of opposite charge, and no free carriers. The record is for this charge alone, which needn't be the stable one. The fault is polar: in r²SCAN an electron's potential energy steps by −0.251 eV across it, as the height rises towards the cation face. So a negative guest lies 0.251 eV higher anywhere below the fault, until free carriers screen the step. Its energies are shifted to count from the crystal on the other side, with the repeated cell's own field taken out. Every method takes r²SCAN's step, so they agree more than they otherwise would. The perfect crystal has two unlike sites, and the reference is the lower, which is hexagonal. Far from the fault the cubic one lies 0.039 eV higher in r²SCAN, and that much of such a site's energy isn't the fault's doing.", "method": "r²SCAN in VASP 6.6.1, with plane waves and PAW, in a fixed periodic cell of 288 sites, in which the faults lie 30 Å apart and the guest 10.7 Å from its images. The learned potential PET-MAD, which knows no charge, relaxed 24 starts, with the guest or its neighbours pushed off each site. r²SCAN relaxed every atom, from each ideal site, shaken and without symmetry. It took the PAW files C, Si and B, and our own optimiser moved the atoms. Any Bader charges are critic2's, on VASP's grid, and any moments are within the PAW spheres. The plane waves had a cutoff of 500 eV, with Gaussian smearing of 0.01 eV, and energies are taken to zero width. The k-mesh was 2×2×1, shifted off Γ. Each final structure was run with and without spin, unless it had closed shells and a gap of over 0.4 eV, and the lower state kept. HSE06 and PBEsol repeated the main sites as single points on r²SCAN's structures, at 500 and 500 eV. The structures were scaled by 1.001 for PBEsol, which brings the pure host to that functional's own volume. HSE06 began from r²SCAN's spin, at the one k-point (¼, ¼, ¼) and with a coarser grid for the orbitals, and its energies add r²SCAN's change from those to its own mesh and grid. There is no spin–orbit coupling, and no vibration or temperature. Neighbours are listed out to 2.30 Å, or to 1.22 times the nearest one's distance if that is more. The clean fault's and the perfect crystal's values are from smaller cells, with their own meshes and cutoffs. VASP's warning BRMIX is harmless where it comes from starting a charged cell with neutral atoms' densities.", "known_errors": "No segregation energy has been checked against a measurement. Wider or longer cells moved ten guests' energies by 0.003 eV (3%) on average, and at most by 0.019. A search with about three times the starts, and harder shakes, changed one of 32 cases drawn at random by over 0.01 eV: an interstitial H, by 0.08. None of those guests had a lone pair. Any checks and tests that are quoted were made in another program, our DFT code, on like cells. On 33 cases in semiconductors, the two programs' segregation energies differed on average by 0.005 eV (2%) in r²SCAN and 0.004 (2%) in HSE06, and at most by 0.04 of 1.5 eV.", "segregation_energy_on_the_site_nearest_the_fault's_middle_eV": {"r2SCAN": 0.11, "HSE06": 0.112, "PBEsol": 0.115}, "agreement": "The methods agree on the sign. They span 0.005, or 4% of their mean size.", "lowest_site_near_the_fault": {"height_ang": 1.57, "segregation_energy_eV": {"r2SCAN": 0.067, "HSE06": 0.064, "PBEsol": 0.068}}, "sites": [{"height_ang": -0.95, "segregation_energy_eV": {"r2SCAN": 0.11, "HSE06": 0.112, "PBEsol": 0.115}, "r2SCAN": {"without_the_guest": {"stacking": "cubic", "neighbours_ang": "4 C at 1.884"}, "neighbours_ang": "3 C at 1.765, 1 C at 1.773", "move_off_the_site_ang": 0.0, "bader_charge_e": 1.8, "gap_on_a_mesh_that_misses_the_band_edges_eV": 2.35}}, {"height_ang": 1.57, "segregation_energy_eV": {"r2SCAN": 0.067, "HSE06": 0.064, "PBEsol": 0.068}, "r2SCAN": {"without_the_guest": {"stacking": "hexagonal", "neighbours_ang": "3 C at 1.885, 1 C at 1.893"}, "neighbours_ang": "3 C at 1.765, 1 C at 1.782", "move_off_the_site_ang": 0.01, "bader_charge_e": 1.8, "gap_on_a_mesh_that_misses_the_band_edges_eV": 2.25}}, {"height_ang": -3.46, "segregation_energy_eV": {"r2SCAN": 0.172}, "r2SCAN": {"without_the_guest": {"stacking": "cubic", "neighbours_ang": "3 C at 1.883, 1 C at 1.888"}, "neighbours_ang": "3 C at 1.766, 1 C at 1.771", "move_off_the_site_ang": 0.0, "bader_charge_e": 1.8, "gap_on_a_mesh_that_misses_the_band_edges_eV": 2.29}}, {"height_ang": 4.09, "segregation_energy_eV": {"r2SCAN": 0.1}, "r2SCAN": {"without_the_guest": {"stacking": "cubic", "neighbours_ang": "4 C at 1.884"}, "neighbours_ang": "4 C at 1.764", "move_off_the_site_ang": 0.01, "bader_charge_e": 1.8, "gap_on_a_mesh_that_misses_the_band_edges_eV": 2.13}}, {"height_ang": -13.53, "segregation_energy_eV": {"r2SCAN": 0.29}, "r2SCAN": {"without_the_guest": {"stacking": "cubic", "neighbours_ang": "4 C at 1.884"}, "neighbours_ang": "4 C at 1.764", "move_off_the_site_ang": 0.01, "bader_charge_e": 1.8, "gap_on_a_mesh_that_misses_the_band_edges_eV": 1.96}}, {"height_ang": 14.15, "role": "the reference", "stands_at_eV": 0.0, "r2SCAN": {"without_the_guest": {"stacking": "hexagonal", "neighbours_ang": "3 C at 1.885, 1 C at 1.892"}, "neighbours_ang": "3 C at 1.766, 1 C at 1.780", "move_off_the_site_ang": 0.0, "bader_charge_e": 1.8, "gap_on_a_mesh_that_misses_the_band_edges_eV": 1.95}}], "clean_fault_r2SCAN": {"energy_mJ_per_m2": -3.8, "expansion_along_the_normal_ang": -0.014, "volume_for_each_site_ang3": 10.31}, "perfect_crystal_r2SCAN": {"space_group": "P6_3mc (186)", "unstrained_cell_to_which_the_indices_refer": {"a_ang": 3.076, "b_ang": 3.076, "c_ang": 10.071, "alpha": 90.0, "beta": 90.0, "gamma": 120.0}, "bulk_modulus_at_fixed_shape_and_sites_GPa": 228, "unstrained_gap_on_its_own_denser_mesh_eV": 2.61}, "structures_r2SCAN": {"about": "The atoms are those nearest the guest, in Å from it, with z along the fault's normal.", "cell_ang": [[9.228, -5.328, 0.0], [0.0, 10.655, 0.0], [-1.538, -0.888, 30.199]], "at_a_height_of_-0.95_ang": ["B 0.000 0.000 0.000", "C -1.442 -0.833 -0.583", "C 0.000 1.666 -0.583", "C 1.443 -0.833 -0.583", "C 0.001 0.000 1.773", "Si -1.517 -0.876 -2.461", "Si 0.000 1.751 -2.461", "Si 1.517 -0.876 -2.462", "Si -1.509 0.872 2.476", "Si 0.001 -1.743 2.476", "Si 1.510 0.872 2.476", "Si 1.512 2.625 -0.002", "Si 3.029 -0.003 -0.002", "Si -1.517 -2.621 -0.002", "Si 1.518 -2.621 -0.002", "Si -3.029 -0.003 -0.002", "Si -1.511 2.625 -0.002"], "at_the_reference": ["B 0.000 0.000 0.000", "C -1.443 -0.832 -0.586", "C 1.443 -0.832 -0.586", "C 0.000 1.666 -0.586", "C 0.000 0.001 1.780", "Si 1.517 -0.876 -2.463", "Si -1.518 -0.875 -2.463", "Si 0.000 1.752 -2.463", "Si -1.510 -0.871 2.473", "Si 1.510 -0.871 2.473", "Si 0.000 1.744 2.473", "Si -1.515 -2.622 0.000", "Si 1.515 -2.622 0.000", "Si 1.514 2.624 0.000", "Si 3.029 0.000 0.000", "Si -3.029 0.000 0.000", "Si -1.514 2.624 0.000"]}, "run_times": ["r²SCAN relaxation of the perfect crystal, in VASP (8 atoms): 614 s on 16 vCPUs (AMD EPYC).", "r²SCAN relaxation of a fault, with single points of it and of the perfect crystal, in VASP, 2 runs (24 to 48 atoms): 585 to 2,014 s each on 32 vCPUs (AMD EPYC, Intel Xeon).", "a search of a guest's sites and forms on the learned potential PET-MAD (288 atoms): 162 s on 16 vCPUs (AMD EPYC).", "r²SCAN runs of the wide cell without a guest, in VASP, 2 runs (288 atoms): 1,206 to 6,563 s each on 32 vCPUs (AMD EPYC).", "r²SCAN relaxation and single point of a guest at one site, in VASP, 6 runs (288 atoms): 2,953 to 5,067 s each on 32 vCPUs (AMD EPYC, Intel Xeon).", "HSE06 single points on r²SCAN's structures, in VASP, 3 runs (288 atoms): 2,977 to 3,388 s each on 32 vCPUs (AMD EPYC).", "PBEsol search for the perfect crystal's volume, in VASP (8 atoms): 41 s on 16 vCPUs (AMD EPYC).", "PBEsol single points on r²SCAN's structures, in VASP, 3 runs (288 atoms): 430 to 587 s each on 32 vCPUs (AMD EPYC)."]}